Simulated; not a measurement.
{"material": "amorphous Si₄₈Al₄₃Sc₉ oxide", "family": "silicate, aluminate and oxynitride glasses", "design": {"Al": 43, "Mg": 0, "Sr": 0, "La": 0, "Y": 0, "Sc": 9, "Ta": 0, "Ti": 0, "nitrogen": 0}, "nominal_atomic_percent": {"Si": 17.52, "Al": 15.69, "Sc": 3.29, "O": 63.5}, "method": "One small cell of this glass, which a learned potential quenched from the melt. r²SCAN in the DFT code relaxed the atoms without spin, in a cell whose volume the potential had set, and HSE06 was run on the result. A gap lies between a cell's highest filled and lowest empty levels at Γ, so tail and defect states count. The formation energy is from the elements' crystals and O₂ and N₂ molecules, with no correction. The quench is many orders of magnitude faster than any real melt's, and the glass has no hydrogen or pores, so a deposited film may be denser or lighter. This composition may crystallise or unmix when it is really melted.", "check_against_measurements": "None of these values has been checked against measurements.", "atoms_in_the_cell": {"Al": 13, "O": 52, "Sc": 3, "Si": 14}, "shows_crystalline_order": false, "formation_energy_ev_per_atom": -3.061, "r2scan_gap_ev": 4.829, "hse06_gap_ev": 6.125, "relaxation": {"converged": true, "steps": 8, "energy_change_ev": -0.103, "largest_force_left_ev_per_angstrom": 0.022}, "structure_from_the_learned_potential": {"cubic_cell_side_angstrom": 10.307, "positions_angstrom": {"Al": [[4.097, 3.269, 6.567], [3.517, 5.856, 3.139], [2.739, 8.903, 7.851], [3.144, 6.428, 10.048], [2.429, 1.313, 5.718], [7.586, 0.147, 7.209], [5.166, 2.01, 3.841], [6.443, 8.9, 0.751], [8.825, 5.164, 8.237], [0.21, 9.242, 7.044], [7.186, 2.733, 7.269], [5.091, 1.43, 0.808], [3.362, 9.525, 0.085]], "O": [[4.162, 1.421, 2.41], [2.977, 2.134, 7.389], [2.544, 7.388, 6.834], [9.086, 6.442, 4.366], [9.72, 3.993, 9.174], [0.933, 8.499, 8.463], [3.408, 4.824, 6.382], [2.471, 9.966, 1.487], [4.04, 9.361, 6.55], [7.156, 5.659, 8.638], [5.98, 3.262, 3.039], [5.108, 6.925, 6.775], [7.29, 1.377, 8.509], [7.825, 1.478, 6.088], [6.448, 9.115, 7.517], [4.524, 5.576, 9.548], [2.722, 6.451, 1.574], [0.283, 8.113, 5.684], [4.214, 9.219, 3.369], [0.804, 5.414, 5.662], [4.078, 2.146, 9.919], [6.161, 8.514, 5.013], [10.168, 1.827, 7.631], [9.053, 6.497, 7.019], [0.067, 5.902, 2.138], [6.132, 0.601, 4.041], [0.746, 7.965, 0.681], [3.978, 2.204, 5.127], [3.535, 6.827, 4.628], [5.16, 5.667, 2.711], [1.592, 6.063, 9.395], [7.85, 5.013, 2.668], [6.418, 7.354, 10.233], [2.392, 4.58, 3.591], [9.339, 1.536, 10.141], [1.486, 2.349, 9.61], [2.303, 0.34, 4.139], [8.893, 9.4, 7.508], [6.811, 1.6, 0.787], [7.736, 9.632, 10.07], [5.644, 3.278, 7.161], [8.45, 3.901, 6.925], [5.023, 9.945, 0.476], [3.395, 8.081, 9.445], [2.822, 0.108, 8.964], [1.437, 7.909, 3.287], [6.421, 4.641, 0.676], [6.684, 8.822, 2.438], [1.297, 2.728, 5.322], [9.35, 6.774, 9.4], [1.648, 10.125, 6.528], [10.008, 3.993, 3.889]], "Sc": [[9.571, 2.58, 5.947], [7.841, 7.811, 8.584], [2.262, 8.558, 4.932]], "Si": [[7.839, 0.979, 10.043], [5.402, 8.495, 6.438], [10.242, 2.482, 9.13], [3.656, 6.38, 6.22], [9.96, 6.614, 5.707], [1.222, 4.216, 4.598], [2.843, 1.756, 8.983], [5.858, 9.381, 3.677], [9.292, 5.345, 3.204], [6.315, 4.638, 2.306], [0.563, 7.277, 9.51], [3.211, 0.11, 2.821], [6.079, 5.75, 9.856], [1.182, 7.087, 1.958]]}}, "structure_relaxed_by_dft": {"cubic_cell_side_angstrom": 10.307, "positions_angstrom": {"Al": [[4.131, 3.277, 6.611], [3.523, 5.85, 3.135], [2.763, 8.891, 7.855], [3.126, 6.398, 10.046], [2.445, 1.346, 5.7], [7.597, 0.125, 7.194], [5.167, 2.028, 3.822], [6.422, 8.887, 0.768], [8.811, 5.132, 8.23], [0.224, 9.239, 7.049], [7.168, 2.703, 7.281], [5.086, 1.413, 0.79], [3.333, 9.512, 0.094]], "O": [[4.176, 1.438, 2.401], [2.974, 2.138, 7.389], [2.552, 7.399, 6.826], [9.088, 6.447, 4.387], [9.659, 3.96, 9.203], [0.953, 8.51, 8.467], [3.443, 4.827, 6.4], [2.454, 10.021, 1.475], [4.047, 9.368, 6.547], [7.15, 5.677, 8.636], [5.993, 3.298, 3.054], [5.096, 6.932, 6.776], [7.305, 1.338, 8.503], [7.801, 1.466, 6.079], [6.461, 9.095, 7.498], [4.518, 5.55, 9.565], [2.71, 6.461, 1.582], [0.297, 8.1, 5.702], [4.221, 9.228, 3.315], [0.827, 5.407, 5.631], [4.071, 2.143, 9.912], [6.132, 8.515, 4.996], [10.148, 1.844, 7.608], [9.102, 6.455, 7.041], [0.068, 5.937, 2.144], [6.115, 0.61, 4.036], [0.779, 7.987, 0.677], [4.016, 2.243, 5.148], [3.518, 6.826, 4.628], [5.168, 5.711, 2.675], [1.572, 6.057, 9.378], [7.854, 5.059, 2.669], [6.391, 7.349, 10.228], [2.423, 4.549, 3.59], [9.346, 1.484, 10.124], [1.472, 2.349, 9.591], [2.345, 0.359, 4.142], [8.908, 9.389, 7.52], [6.805, 1.577, 0.777], [7.721, 9.6, 10.077], [5.636, 3.295, 7.313], [8.425, 3.876, 6.92], [5.0, 9.928, 0.481], [3.395, 8.062, 9.459], [2.817, 0.098, 8.958], [1.431, 7.936, 3.29], [6.443, 4.633, 0.67], [6.705, 8.824, 2.443], [1.275, 2.727, 5.31], [9.341, 6.813, 9.437], [1.645, 10.133, 6.5], [10.008, 4.008, 3.871]], "Sc": [[9.53, 2.583, 5.933], [7.834, 7.812, 8.628], [2.263, 8.569, 4.93]], "Si": [[7.834, 0.946, 10.037], [5.4, 8.491, 6.427], [10.224, 2.463, 9.125], [3.653, 6.376, 6.215], [9.986, 6.594, 5.713], [1.225, 4.201, 4.569], [2.834, 1.746, 8.978], [5.855, 9.387, 3.664], [9.296, 5.368, 3.21], [6.33, 4.667, 2.3], [0.568, 7.293, 9.519], [3.221, 0.128, 2.797], [6.073, 5.744, 9.859], [1.181, 7.113, 1.969]]}}, "run_times": ["a learned potential's quench at 7 K/ps in LAMMPS, 4 melts to a run, 4 runs (400 atoms): 2,772 to 3,060 s each on 4 vCPUs (AMD EPYC, Intel Xeon).", "a learned potential's quench of 6 small cells in LAMMPS (82 atoms): 163 s on 4 vCPUs (AMD EPYC).", "r²SCAN relaxation, 6 runs (77 to 82 atoms): 18 to 94 s each on 16 vCPUs (AMD EPYC, Intel Xeon).", "r²SCAN single point, 6 runs (77 to 82 atoms): 5 to 11 s each on 16 vCPUs (AMD EPYC, Intel Xeon).", "HSE06 single point, 6 runs (77 to 82 atoms): 12 to 25 s each on 16 vCPUs (AMD EPYC, Intel Xeon)."]}